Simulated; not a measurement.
{"material": "F-43m TmNiSb(110) on I4mm BaSrTi₂O₆(100) [perovskite (110)]", "family": "junctions of semiconductors and insulators", "design": {"substrate": "BaSrTi2O6", "film": "TmNiSb", "fit": 1}, "method": "One abrupt interface between two stoichiometric slabs in vacuum, at 0 K, with the film strained to the substrate. Indices are on the axes of each space group's standard setting. Each crystal was relaxed beforehand in r²SCAN+rVV10 in VASP. The learned potential PET-MAD ranked its faces and endings, and with D3 chose the arrangement, and but for magnetic metals and some other magnets set the film's thinning and inner displacements and each slab's far face, which DFT holds as they are. r²SCAN+rVV10 in our DFT code (PAW, 480 eV, dipole correction) relaxed up to 6 Å on each side of the interface, and the same atoms of each slab alone, for up to three pairs of endings. The values are those of the pair with the highest work of separation less the cost of its two cuts, which is the potential's less what the bare slabs gain in DFT. Band edges are those of the unstrained bulk crystals in HSE06, plus any spin–orbit shift from r²SCAN in VASP, lined up by the atoms' potentials in each slab's middle, and followed to the interface along any field there.", "check_against_measurements": {"summary": "The valence offsets were compared with published measurements on 103 pairs, whatever face was measured, and the conduction offsets on 40, many of them derived from measured gaps. They were 0.91 and 0.93 eV off (root mean square). Half of the valence offsets were within 0.38 eV, but 19 missed by over 1 eV, and the worst by 3.9 eV. Sorted afterwards, those with a face that is said to be made neutral by a partly filled plane, or with a warning of a field, did no better than predicting no change, and those with a gap of over 6 eV were about 1.2 eV off. The work and the dipole are unchecked. About a fifth of the library was added after this comparison: most of its magnets, ordered alloys and semimetals, every crystal of over 24 atoms, and those with Pr, Nd or a noble gas.", "properties": {"valence offset": {"bar": "missed, with a mean error in a change of 0.92 eV, against a bar of 0.35 and 1.76 for predicting no change", "least_change_taken_as_resolved": "0.95 eV"}, "conduction offset": {"bar": "missed, with a mean error in a change of 0.70 eV, against a bar of 0.35 and 1.42 for predicting no change", "least_change_taken_as_resolved": "0.95 eV"}}}, "known_limit": "Where our DFT code holds a lanthanide's 4f shell in the core, it uses pslibrary's PAW files with an added f projector. That projector was set by agreement with VASP, so a repeat in VASP isn't wholly independent. Our DFT code often warns that a k-mesh, which is shifted off Γ, lacks the crystal's symmetry. For 107 bulk crystals with that warning, the HSE06 gaps were within 0.1 eV of VASP's. Its effect on the slabs is untested.", "warnings": ["The 4f electrons of Tm are held in the core, as for a trivalent atom, by pslibrary's PAW files with an added f projector that was set by agreement with VASP.", "BaSrTi₂O₆ is a small ordered cell, which stands for a crystal whose mixed atoms are usually disordered. Its gap and band edges may differ from a random one's by a few tenths of an eV.", "Nothing tests how far the two crystals would react in time, or whether this interface could be grown. Other faces, endings or oxygen contents can give very different values."], "caution": "Some of these results are doubtful; see the notes after them.", "substrate": {"formula": "BaSrTi2O6", "space_group": "I4mm", "lattice_lengths_A": [5.577, 5.577, 7.928], "face": "(100)", "cells_in_the_ending": 1, "outer_planes_before_relaxing": "O₂, BaSrTi₂O₂ at 1.4 Å, O₄ at 2.8 Å (the cut goes through a plane of O₄, and leaves it partly filled, with O₂)", "on_the_relaxed_bare_face": "each element's outermost atom lies at a depth of 0.0 Å for O, 0.9 Å for Ba, 1.1 Å for Sr and 1.2 Å for Ti", "hse06_gap_eV": 3.31, "r2scan_rvv10_gap_without_spin_orbit_coupling_eV": 2.23, "spin_orbit_coupling_included": true, "bare_ionisation_energy_eV": 7.02, "bare_electron_affinity_eV": 3.72}, "film": {"formula": "TmNiSb", "space_group": "F-43m", "lattice_lengths_A": [6.233, 6.233, 6.233], "face": "(110)", "cells_in_the_ending": 1, "outer_planes_before_relaxing": "TmNiSb, TmNiSb at 2.2 Å", "on_the_relaxed_bare_face": "each element's outermost atom lies at a depth of 0.0 Å for Sb, 0.1 Å for Tm and 0.3 Å for Ni", "note": "The lattice lengths are the unstrained crystal's, and the bare levels the strained film's.", "hse06_gap_eV": 0.38, "r2scan_rvv10_gap_without_spin_orbit_coupling_eV": 0.36, "spin_orbit_coupling_included": true, "bare_ionisation_energy_eV": 4.02, "bare_electron_affinity_eV": 3.64}, "fit": "3 cells of TmNiSb(110) on 2 of BaSrTi₂O₆(100), with [1-1-2] along [001], in 88.4 Å² and 230 atoms; the film is strained by +3.9% and +3.3% in the plane and −2.3% along its normal", "values": {"valence_offset_eV": 3.11, "conduction_offset_eV": 0.19, "work_of_separation_J_per_m2": 1.75, "shortest_distance_across_A": 1.98, "interface_dipole_eV": 0.1, "alignment": "staggered (type II), with the lower conduction edge in BaSrTi₂O₆ and the higher valence edge in TmNiSb"}, "standard_errors": {"valence_offset_eV": 0.2, "conduction_offset_eV": 0.2, "interface_dipole_eV": 0.2}, "definitions": {"valence_offset_eV": "The film's valence edge less the substrate's.", "conduction_offset_eV": "The film's conduction edge less the substrate's.", "work_of_separation_J_per_m2": "The energy to part the interface into two relaxed slabs, with the film still strained.", "shortest_distance_across_A": "The shortest distance between an atom of the substrate and one of the film.", "interface_dipole_eV": "How far joining raises the film's levels against the substrate's, from where a common vacuum level puts them.", "standard_errors": "Rough allowances for tied endings, a field in a slab, charge in r²SCAN's bands or a semimetal's gap on the k-mesh. They aren't statistical, and leave out the method's own error."}, "search": ["the learned potential PET-MAD, with D3's dispersion, relaxed 32 placings, and has a work of separation of 1.69 J/m² for this one", "BaSrTi₂O₆ ends, before relaxing and in one cell of its face, in O₂, BaSrTi₂O₂ at 1.4 Å, O₄ at 2.8 Å (the cut goes through a plane of O₄, and leaves it partly filled, with O₂)", "TmNiSb ends, before relaxing and in one cell of its face, in TmNiSb, TmNiSb at 2.2 Å", "BaSrTi₂O₆'s indices are on its ordered cell's axes, and its (100) is the (110) face of its parent perovskite", "the potential has no spin, and was given Y in place of Tm"], "other_endings": [], "bonding": "shortest distance across 1.98 Å (Ni–O, the film's atom first); contacts within 1.17 times their covalent radii and 0.7 Å of both atoms' shortest: Ni–O 2.3 per nm² at 1.98–2.10 Å, Tm–O 6.8 per nm² at 2.11–2.45 Å, Sb–Ti 1.1 per nm² at 3.28 Å, Sb–Ba 2.3 per nm² at 3.53–3.60 Å, Sb–Sr 2.3 per nm² at 3.53–3.55 Å, Ni–Sr 1.1 per nm² at 3.63 Å", "structure": {"cell_A": [[0.0, 7.928, 0.0], [-11.154, 0.0, 0.0], [0.0, 0.0, 53.76]], "symbols": "O O Ba Sr Ti Ti O O O O O O Ba Sr Ti Ti O O O O O O Ba Sr Ti Ti O O O O O O Ba Sr Ti Ti O O O O O O Ba Sr Ti Ti O O O O O O Ba Sr Ti Ti O O O O O O Ba Sr Ti Ti O O O O O O Ba Sr Ti Ti O O O O O O Ba Sr Ti Ti O O O O O O Ba Sr Ti Ti O O O O O O Ba Sr Ti Ti O O O O O O Ba Sr Ti Ti O O O O O O Ba Sr Ti Ti O O O O O O Ba Sr Ti Ti O O O O Tm Ni Sb Tm Ni Sb Tm Ni Sb Tm Ni Sb Tm Ni Sb Tm Ni Sb Tm Ni Sb Tm Ni Sb Tm Ni Sb Tm Ni Sb Tm Ni Sb Tm Ni Sb Tm Ni Sb Tm Ni Sb Tm Ni Sb Tm Ni Sb Tm Ni Sb Tm Ni Sb Tm Ni Sb Tm Ni Sb Tm Ni Sb Tm Ni Sb Tm Ni Sb Tm Ni Sb Tm Ni Sb Tm Ni Sb Tm Ni Sb Tm Ni Sb Tm Ni Sb Tm Ni Sb", "substrate_atoms": 140, "positions_from_the_learned_potential_A": [[-4.37, 2.05, 6.67], [-1.24, 5.78, 6.67], [-5.58, 7.88, 7.59], [-5.61, 3.92, 7.84], [-2.54, 5.9, 7.84], [-3.07, 1.96, 7.83], [-2.81, 7.87, 7.71], [-2.77, 3.89, 7.83], [-1.52, 5.95, 9.32], [-4.36, 5.86, 9.02], [-4.08, 1.87, 9.32], [-1.24, 1.91, 9.04], [-2.8, 3.93, 10.59], [-2.78, 7.92, 10.58], [-5.64, 1.98, 10.55], [-5.52, 5.98, 10.55], [-5.59, 3.87, 10.55], [-5.56, 7.84, 10.56], [-4.18, 1.91, 11.96], [-1.4, 1.91, 11.96], [-1.39, 5.87, 11.96], [-4.19, 5.87, 11.96], [-5.58, 7.89, 13.35], [-5.58, 3.95, 13.35], [-2.79, 5.95, 13.35], [-2.79, 1.98, 13.35], [-2.79, 7.84, 13.35], [-2.79, 3.88, 13.35], [-1.39, 5.87, 14.74], [-4.19, 5.87, 14.74], [-4.18, 1.91, 14.75], [-1.4, 1.91, 14.75], [-2.79, 3.93, 16.14], [-2.79, 7.92, 16.14], [-5.58, 1.98, 16.14], [-5.58, 5.95, 16.14], [-5.58, 3.88, 16.14], [-5.58, 7.84, 16.14], [-4.18, 1.91, 17.53], [-1.4, 1.91, 17.53], [-1.39, 5.87, 17.54], [-4.19, 5.87, 17.54], [-5.58, 7.89, 18.93], [-5.58, 3.95, 18.93], [-2.79, 5.95, 18.93], [-2.79, 1.98, 18.93], [-2.79, 7.84, 18.93], [-2.79, 3.88, 18.93], [-1.41, 5.88, 20.39], [-4.2, 5.89, 20.35], [-4.15, 1.91, 20.42], [-1.38, 1.93, 20.33], [-2.79, 3.9, 21.69], [-2.8, 7.88, 21.66], [-5.61, 1.93, 21.78], [-5.58, 5.92, 21.67], [-5.61, 3.92, 21.75], [-5.49, 7.88, 21.83], [-4.21, 2.05, 23.35], [-1.38, 1.94, 23.11], [-1.34, 5.76, 23.25], [-4.16, 5.73, 23.11], [-5.62, 0.04, 24.67], [-5.63, 3.95, 24.4], [-2.95, 5.91, 24.44], [-2.62, 1.9, 24.43], [-2.83, 7.78, 24.33], [-2.53, 3.79, 24.9], [-4.17, 5.68, 25.78], [-1.46, 1.63, 25.9], [-9.95, 2.05, 6.67], [-6.82, 5.78, 6.67], [-0.0, 7.88, 7.59], [-0.03, 3.92, 7.84], [-8.11, 5.9, 7.84], [-8.64, 1.96, 7.83], [-8.38, 7.87, 7.71], [-8.35, 3.89, 7.83], [-7.09, 5.95, 9.32], [-9.94, 5.86, 9.02], [-9.66, 1.87, 9.32], [-6.81, 1.91, 9.04], [-8.38, 3.93, 10.59], [-8.36, 7.92, 10.58], [-0.06, 1.98, 10.55], [-11.1, 5.98, 10.55], [-0.01, 3.87, 10.55], [-11.14, 7.84, 10.56], [-9.76, 1.91, 11.96], [-6.97, 1.91, 11.96], [-6.97, 5.87, 11.96], [-9.76, 5.87, 11.96], [0.0, 7.89, 13.35], [0.0, 3.95, 13.35], [-8.37, 5.95, 13.35], [-8.37, 1.98, 13.35], [-8.37, 7.84, 13.35], [-8.37, 3.88, 13.35], [-6.97, 5.87, 14.74], [-9.76, 5.87, 14.74], [-9.76, 1.91, 14.75], [-6.97, 1.91, 14.75], [-8.37, 3.93, 16.14], [-8.37, 7.92, 16.14], [0.0, 1.98, 16.14], [0.0, 5.95, 16.14], [0.0, 3.88, 16.14], [0.0, 7.84, 16.14], [-9.76, 1.91, 17.53], [-6.97, 1.91, 17.53], [-6.97, 5.87, 17.54], [-9.76, 5.87, 17.54], [0.0, 7.89, 18.93], [0.0, 3.95, 18.93], [-8.37, 5.95, 18.93], [-8.37, 1.98, 18.93], [-8.37, 7.84, 18.93], [-8.37, 3.88, 18.93], [-6.97, 5.92, 20.37], [-9.75, 5.9, 20.39], [-9.76, 1.91, 20.33], [-6.98, 1.88, 20.41], [-8.36, 3.93, 21.7], [-8.38, 7.88, 21.7], [-11.13, 1.93, 21.62], [-0.01, 5.9, 21.74], [-11.12, 3.89, 21.73], [-0.05, 7.86, 21.74], [-9.72, 1.87, 23.05], [-6.92, 1.92, 23.25], [-6.96, 6.01, 23.19], [-9.77, 5.98, 23.23], [-0.05, 7.86, 24.46], [-11.08, 3.89, 24.36], [-8.27, 5.86, 24.51], [-8.55, 1.99, 24.5], [-8.42, 0.07, 24.87], [-8.38, 3.99, 24.41], [-7.04, 5.95, 25.93], [-9.87, 2.07, 25.73], [-1.83, 7.03, 47.02], [-4.66, 6.97, 46.84], [-11.09, 1.79, 47.09], [-1.85, 3.03, 44.83], [-0.92, 0.4, 44.84], [-11.13, 5.7, 44.85], [-1.85, 7.0, 42.62], [-0.9, 4.39, 42.63], [-3.69, 4.37, 42.62], [-5.57, 5.67, 40.47], [-0.9, 0.42, 40.47], [-11.13, 5.7, 40.47], [-1.85, 7.0, 38.32], [-0.9, 4.39, 38.32], [-3.69, 4.37, 38.32], [-1.85, 3.03, 36.16], [-0.9, 0.42, 36.17], [-3.69, 0.41, 36.16], [-1.85, 7.0, 34.01], [-4.62, 7.03, 34.01], [-3.69, 4.37, 34.01], [-1.82, 3.03, 31.79], [-0.89, 0.44, 31.82], [-11.11, 5.67, 31.79], [-1.83, 7.03, 29.64], [-0.87, 4.39, 29.55], [-3.66, 4.4, 29.66], [-2.01, 3.3, 27.17], [-1.04, 0.5, 27.51], [-11.1, 5.83, 27.35], [-5.55, 1.74, 47.02], [-8.38, 1.68, 46.84], [-3.66, 4.43, 47.09], [-5.57, 5.67, 44.83], [-4.64, 3.04, 44.84], [-3.69, 0.42, 44.85], [-5.57, 1.71, 42.62], [-4.62, 7.03, 42.63], [-7.41, 7.02, 42.62], [-9.29, 0.39, 40.47], [-4.62, 3.07, 40.47], [-3.69, 0.41, 40.47], [-5.57, 1.71, 38.32], [-4.62, 7.03, 38.32], [-7.41, 7.02, 38.32], [-5.57, 5.67, 36.16], [-4.62, 3.07, 36.17], [-7.41, 3.05, 36.16], [-5.57, 1.71, 34.01], [-8.34, 1.75, 34.01], [-7.41, 7.02, 34.01], [-5.59, 5.67, 31.83], [-4.59, 3.08, 31.87], [-3.69, 0.39, 31.86], [-5.6, 1.67, 29.77], [-4.62, 7.02, 29.7], [-7.46, 7.01, 29.58], [-5.51, 5.65, 27.48], [-4.66, 2.91, 27.74], [-3.7, 0.53, 27.63], [-9.27, 4.38, 47.02], [-0.94, 4.32, 46.84], [-7.38, 7.07, 47.09], [-9.29, 0.38, 44.83], [-8.36, 5.68, 44.84], [-7.41, 3.06, 44.85], [-9.29, 4.35, 42.62], [-8.34, 1.75, 42.63], [-11.13, 1.73, 42.62], [-1.85, 3.03, 40.47], [-8.34, 5.71, 40.47], [-7.41, 3.05, 40.47], [-9.29, 4.35, 38.32], [-8.34, 1.75, 38.32], [-11.13, 1.73, 38.32], [-9.29, 0.39, 36.16], [-8.34, 5.71, 36.17], [-11.13, 5.7, 36.16], [-9.29, 4.35, 34.01], [-0.9, 4.39, 34.01], [-11.13, 1.73, 34.01], [-9.3, 0.39, 31.78], [-8.37, 5.69, 31.79], [-7.47, 3.06, 31.82], [-9.25, 4.35, 29.5], [-8.38, 1.69, 29.56], [-11.14, 1.78, 29.5], [-9.21, 0.53, 27.18], [-8.45, 5.72, 27.26], [-7.22, 2.93, 27.4]], "relaxed_positions_A": [[-4.37, 2.05, 6.67], [-1.24, 5.78, 6.67], [-5.58, 7.88, 7.59], [-5.61, 3.92, 7.84], [-2.54, 5.9, 7.84], [-3.07, 1.96, 7.83], [-2.81, 7.87, 7.71], [-2.77, 3.89, 7.83], [-1.52, 5.95, 9.32], [-4.36, 5.86, 9.02], [-4.08, 1.87, 9.32], [-1.24, 1.91, 9.04], [-2.8, 3.93, 10.59], [-2.78, 7.92, 10.58], [-5.64, 1.98, 10.55], [-5.52, 5.98, 10.55], [-5.59, 3.87, 10.55], [-5.56, 7.84, 10.56], [-4.18, 1.91, 11.96], [-1.4, 1.91, 11.96], [-1.39, 5.87, 11.96], [-4.19, 5.87, 11.96], [-5.58, 7.89, 13.35], [-5.58, 3.95, 13.35], [-2.79, 5.95, 13.35], [-2.79, 1.98, 13.35], [-2.79, 7.84, 13.35], [-2.79, 3.88, 13.35], [-1.39, 5.87, 14.74], [-4.19, 5.87, 14.74], [-4.18, 1.91, 14.75], [-1.4, 1.91, 14.75], [-2.79, 3.93, 16.14], [-2.79, 7.92, 16.14], [-5.58, 1.98, 16.14], [-5.58, 5.95, 16.14], [-5.58, 3.88, 16.14], [-5.58, 7.84, 16.14], [-4.18, 1.91, 17.53], [-1.4, 1.91, 17.53], [-1.39, 5.87, 17.54], [-4.19, 5.87, 17.54], [-5.58, 7.89, 18.93], [-5.58, 3.95, 18.93], [-2.79, 5.95, 18.93], [-2.79, 1.98, 18.93], [-2.79, 7.84, 18.93], [-2.79, 3.88, 18.93], [-1.41, 5.88, 20.38], [-4.2, 5.89, 20.35], [-4.16, 1.91, 20.42], [-1.38, 1.93, 20.32], [-2.79, 3.91, 21.7], [-2.8, 7.88, 21.66], [-5.6, 1.95, 21.77], [-5.58, 5.94, 21.68], [-5.62, 3.91, 21.76], [-5.49, 7.87, 21.84], [-4.22, 2.06, 23.36], [-1.4, 1.95, 23.09], [-1.35, 5.75, 23.26], [-4.16, 5.74, 23.14], [-5.62, 0.03, 24.69], [-5.64, 3.98, 24.39], [-2.94, 5.91, 24.47], [-2.63, 1.9, 24.44], [-2.82, 7.8, 24.36], [-2.59, 3.81, 24.93], [-4.18, 5.74, 25.83], [-1.4, 1.72, 25.86], [-9.95, 2.05, 6.67], [-6.82, 5.78, 6.67], [-0.0, 7.88, 7.59], [-0.03, 3.92, 7.84], [-8.11, 5.9, 7.84], [-8.64, 1.96, 7.83], [-8.38, 7.87, 7.71], [-8.35, 3.89, 7.83], [-7.09, 5.95, 9.32], [-9.94, 5.86, 9.02], [-9.66, 1.87, 9.32], [-6.81, 1.91, 9.04], [-8.38, 3.93, 10.59], [-8.36, 7.92, 10.58], [-0.06, 1.98, 10.55], [-11.1, 5.98, 10.55], [-0.01, 3.87, 10.55], [-11.14, 7.84, 10.56], [-9.76, 1.91, 11.96], [-6.97, 1.91, 11.96], [-6.97, 5.87, 11.96], [-9.76, 5.87, 11.96], [0.0, 7.89, 13.35], [0.0, 3.95, 13.35], [-8.37, 5.95, 13.35], [-8.37, 1.98, 13.35], [-8.37, 7.84, 13.35], [-8.37, 3.88, 13.35], [-6.97, 5.87, 14.74], [-9.76, 5.87, 14.74], [-9.76, 1.91, 14.75], [-6.97, 1.91, 14.75], [-8.37, 3.93, 16.14], [-8.37, 7.92, 16.14], [0.0, 1.98, 16.14], [0.0, 5.95, 16.14], [0.0, 3.88, 16.14], [0.0, 7.84, 16.14], [-9.76, 1.91, 17.53], [-6.97, 1.91, 17.53], [-6.97, 5.87, 17.54], [-9.76, 5.87, 17.54], [0.0, 7.89, 18.93], [0.0, 3.95, 18.93], [-8.37, 5.95, 18.93], [-8.37, 1.98, 18.93], [-8.37, 7.84, 18.93], [-8.37, 3.88, 18.93], [-6.97, 5.92, 20.37], [-9.76, 5.9, 20.38], [-9.76, 1.9, 20.32], [-6.98, 1.88, 20.42], [-8.36, 3.94, 21.71], [-8.37, 7.9, 21.7], [-11.14, 1.94, 21.62], [-0.01, 5.91, 21.74], [-11.12, 3.88, 21.73], [-0.06, 7.86, 21.74], [-9.73, 1.87, 23.06], [-6.94, 1.9, 23.26], [-6.95, 6.0, 23.19], [-9.77, 5.97, 23.21], [-0.05, 7.88, 24.44], [-11.09, 3.85, 24.36], [-8.28, 5.93, 24.52], [-8.53, 2.05, 24.5], [-8.43, 0.0, 24.88], [-8.42, 3.97, 24.42], [-6.99, 5.88, 25.91], [-9.84, 2.0, 25.77], [-1.82, 7.01, 46.84], [-4.65, 6.95, 46.66], [-11.08, 1.77, 46.91], [-1.84, 3.01, 44.64], [-0.91, 0.38, 44.65], [-11.12, 5.68, 44.66], [-1.84, 6.98, 42.44], [-0.89, 4.37, 42.44], [-3.68, 4.36, 42.44], [-5.56, 5.66, 40.29], [-0.89, 0.41, 40.29], [-11.12, 5.68, 40.29], [-1.84, 6.98, 38.13], [-0.89, 4.37, 38.13], [-3.68, 4.36, 38.13], [-1.84, 3.01, 35.98], [-0.89, 0.41, 35.98], [-3.68, 0.39, 35.98], [-1.84, 6.98, 33.83], [-4.61, 7.01, 33.83], [-3.68, 4.36, 33.83], [-1.8, 3.01, 31.66], [-0.88, 0.42, 31.68], [-11.1, 5.66, 31.66], [-1.81, 6.97, 29.55], [-0.86, 4.36, 29.49], [-3.63, 4.36, 29.59], [-2.01, 3.3, 27.11], [-1.04, 0.44, 27.5], [-11.09, 5.81, 27.31], [-5.54, 1.72, 46.84], [-8.37, 1.66, 46.66], [-3.65, 4.41, 46.91], [-5.56, 5.65, 44.64], [-4.63, 3.02, 44.65], [-3.68, 0.4, 44.66], [-5.56, 1.69, 42.44], [-4.61, 7.01, 42.44], [-7.4, 7.0, 42.44], [-9.28, 0.37, 40.29], [-4.61, 3.05, 40.29], [-3.68, 0.39, 40.29], [-5.56, 1.69, 38.13], [-4.61, 7.01, 38.13], [-7.4, 7.0, 38.13], [-5.56, 5.66, 35.98], [-4.61, 3.05, 35.98], [-7.4, 3.04, 35.98], [-5.56, 1.69, 33.83], [-8.33, 1.73, 33.83], [-7.4, 7.0, 33.83], [-5.58, 5.65, 31.68], [-4.59, 3.06, 31.72], [-3.66, 0.39, 31.72], [-5.63, 1.61, 29.68], [-4.62, 7.01, 29.59], [-7.47, 6.97, 29.5], [-5.52, 5.59, 27.46], [-4.65, 2.9, 27.71], [-3.63, 0.57, 27.64], [-9.26, 4.36, 46.84], [-0.93, 4.31, 46.66], [-7.37, 7.05, 46.91], [-9.28, 0.37, 44.64], [-8.35, 5.67, 44.65], [-7.4, 3.04, 44.66], [-9.28, 4.34, 42.44], [-8.33, 1.73, 42.44], [-11.12, 1.71, 42.44], [-1.84, 3.01, 40.29], [-8.33, 5.69, 40.29], [-7.4, 3.04, 40.29], [-9.28, 4.34, 38.13], [-8.33, 1.73, 38.13], [-11.12, 1.71, 38.13], [-9.28, 0.37, 35.98], [-8.33, 5.69, 35.98], [-11.12, 5.68, 35.98], [-9.28, 4.34, 33.83], [-0.89, 4.37, 33.83], [-11.12, 1.71, 33.83], [-9.3, 0.37, 31.65], [-8.35, 5.67, 31.66], [-7.45, 3.05, 31.68], [-9.26, 4.32, 29.41], [-8.37, 1.68, 29.51], [-11.14, 1.75, 29.44], [-9.2, 0.5, 27.15], [-8.42, 5.74, 27.27], [-7.22, 2.92, 27.38]], "largest_force_eV_per_A": 0.065}, "notes_on_the_results": {"warnings": ["The slab of BaSrTi₂O₆ carries a field, by which its levels are put 0.22 eV lower at the interface than in its middle. The values are less sure for that.", "BaSrTi₂O₆'s bare levels, and so the dipole, are those of its partly filled plane, and may be far from a real surface's. So may the line-up, where the crystals hardly bond.", "In the slab of TmNiSb, the elements' potentials have shifted from the bulk's by amounts that differ by 0.47 eV, and their mean places its edges.", "In r²SCAN's narrower gaps the two crystals' bands overlap, so charge that passes between them may make the offsets too small.", "The joined cell has rearranged, moving an atom of O in BaSrTi₂O₆ by 2.9 Å, and another search could end elsewhere."]}, "run_times": ["structure search with the learned potential PET-MAD and D3 (230 atoms): 1,149 s on 16 vCPUs (AMD EPYC).", "r²SCAN+rVV10 potentials and edges of a bulk crystal in our DFT code, 2 runs (3 to 10 atoms): 7 to 10 s each on 16 vCPUs (AMD EPYC).", "HSE06 band edges of a bulk crystal in our DFT code (10 atoms): 11 s on 16 vCPUs (AMD EPYC).", "HSE06 band edges of a bulk crystal in our DFT code (3 atoms): 15 s on 16 vCPUs (AMD EPYC).", "r²SCAN+rVV10 relaxation of a slab in our DFT code, 3 runs (90 to 230 atoms): 71 to 1,206 s each on 16 vCPUs (AMD EPYC, Intel Xeon).", "r²SCAN+rVV10 single point of a slab in our DFT code, 3 runs (90 to 230 atoms): 82 to 746 s each on 16 vCPUs (AMD EPYC, Intel Xeon)."]}